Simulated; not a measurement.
{"material": "amorphous Si₁₁Ga₅Te₈₄", "family": "chalcogenide glasses", "design": {"Ge": 0, "As": 0, "Sb": 0, "Si": 11, "Ga": 5, "chalcogens": {"Te": 100}}, "nominal_atomic_percent": {"Si": 11, "Ga": 5, "Te": 84.0}, "method": "One small cell of this glass, which a learned potential quenched from the melt. r²SCAN-D3 in the DFT code relaxed the atoms without spin, in a cell whose volume the potential had set, and HSE06 was run on the result. A gap lies between a cell's highest filled and lowest empty levels at Γ. The gap without tail states leaves about four orbitals per hundred atoms out of each band. The formation energy is from the elements' crystals, with no correction. The quench is many orders of magnitude faster than any real melt's, and the glass has no hydrogen or pores, so a deposited film may be denser or lighter. This composition may crystallise or unmix when it is really melted. In tests r²SCAN-D3 lowered the potential's resting cells by 20 to 75 meV/atom, so the potential's structures are approximate.", "check_against_measurements": "None of these values has been checked against measurements.", "atoms_in_the_cell": {"Ga": 4, "Si": 9, "Te": 68}, "shows_crystalline_order": false, "formation_energy_ev_per_atom": 0.025, "r2scan_gap_ev": 0.438, "r2scan_gap_without_tail_states_ev": 1.067, "hse06_gap_ev": 0.622, "hse06_gap_without_tail_states_ev": 1.408, "relaxation": {"converged": true, "steps": 43, "energy_change_ev": -3.763, "largest_force_left_ev_per_angstrom": 0.057}, "structure_from_the_learned_potential": {"cubic_cell_side_angstrom": 14.29, "positions_angstrom": {"Ga": [[1.864, 7.141, 2.025], [0.175, 5.046, 4.634], [7.95, 7.3, 6.317], [4.577, 3.654, 11.462]], "Si": [[13.616, 11.884, 3.933], [7.952, 8.824, 2.847], [9.034, 1.134, 8.74], [8.739, 5.12, 3.797], [1.799, 5.741, 10.085], [13.872, 10.003, 0.752], [10.546, 5.041, 5.388], [3.027, 10.908, 11.863], [10.582, 1.928, 11.446]], "Te": [[2.537, 4.55, 7.967], [3.238, 12.499, 13.808], [7.378, 13.528, 9.094], [0.327, 8.202, 7.756], [3.215, 12.755, 8.56], [6.099, 0.898, 4.29], [13.065, 8.139, 13.562], [8.943, 6.729, 1.832], [6.571, 5.555, 4.953], [14.069, 6.045, 0.852], [0.373, 1.451, 10.158], [6.052, 1.541, 0.181], [8.768, 10.665, 1.301], [5.506, 10.789, 4.896], [11.441, 2.704, 5.848], [11.301, 3.475, 1.735], [13.774, 6.685, 9.924], [5.428, 4.762, 9.132], [0.002, 3.749, 6.893], [4.168, 9.121, 6.691], [6.879, 7.403, 12.594], [8.498, 2.946, 10.424], [12.309, 6.531, 4.447], [8.722, 2.902, 2.591], [6.398, 8.357, 8.144], [9.865, 11.251, 11.794], [11.341, 0.463, 9.517], [3.487, 7.636, 10.182], [2.691, 8.554, 12.693], [2.072, 6.788, 4.582], [3.38, 3.456, 1.894], [2.164, 4.4, 12.159], [0.116, 13.545, 2.17], [9.791, 5.953, 7.592], [10.542, 4.873, 13.654], [12.696, 11.845, 7.986], [8.217, 12.689, 3.165], [12.601, 10.816, 11.335], [6.632, 10.218, 12.916], [3.033, 12.841, 4.655], [1.16, 10.904, 5.418], [1.385, 0.463, 7.81], [12.442, 9.938, 2.831], [1.205, 0.849, 4.226], [10.193, 0.657, 13.626], [2.267, 0.491, 12.339], [13.41, 12.116, 13.767], [7.659, 13.931, 13.194], [11.846, 13.023, 5.345], [9.405, 7.129, 11.6], [5.664, 2.249, 7.849], [8.852, 11.697, 7.709], [9.143, 9.581, 9.691], [8.801, 1.844, 6.306], [5.431, 8.969, 2.75], [4.226, 2.619, 5.486], [6.489, 4.15, 13.205], [1.996, 9.739, 1.491], [5.244, 11.047, 10.625], [12.157, 9.292, 7.122], [10.653, 13.924, 2.834], [12.362, 3.656, 11.933], [4.055, 5.979, 1.115], [9.152, 9.223, 5.017], [0.54, 3.39, 2.523], [4.528, 1.068, 10.859], [4.593, 14.121, 2.223], [1.284, 11.435, 10.104]]}}, "structure_relaxed_by_dft": {"cubic_cell_side_angstrom": 14.29, "positions_angstrom": {"Ga": [[1.641, 7.195, 2.195], [0.536, 4.841, 4.781], [8.234, 7.108, 6.349], [4.417, 3.68, 11.849]], "Si": [[13.499, 11.894, 3.778], [8.071, 8.69, 2.775], [9.48, 1.215, 8.458], [8.692, 5.056, 3.728], [1.651, 5.846, 10.303], [13.742, 9.949, 0.803], [10.683, 4.884, 5.034], [3.338, 11.105, 12.126], [10.961, 1.847, 11.197]], "Te": [[2.436, 4.66, 8.17], [4.059, 12.403, 14.217], [7.427, 13.937, 8.55], [0.211, 7.657, 7.539], [2.905, 12.587, 8.352], [5.742, 0.72, 4.873], [12.825, 7.999, 13.771], [9.028, 6.61, 1.754], [6.664, 5.489, 5.084], [13.536, 6.099, 1.418], [0.809, 2.057, 11.088], [6.525, 1.317, 0.105], [8.95, 10.323, 1.04], [5.43, 10.499, 4.774], [11.648, 2.554, 5.125], [10.569, 3.096, 0.992], [13.576, 6.594, 9.967], [5.234, 5.119, 9.782], [0.007, 3.671, 7.073], [4.671, 9.172, 7.041], [7.093, 7.534, 12.514], [9.07, 3.119, 10.096], [12.595, 6.406, 4.294], [8.326, 2.844, 2.584], [6.901, 8.039, 8.464], [9.742, 12.241, 11.545], [11.826, 0.6, 9.163], [3.325, 7.708, 10.43], [2.538, 8.825, 12.988], [2.302, 6.724, 4.658], [3.428, 3.728, 1.802], [1.824, 4.327, 12.435], [0.178, 13.41, 1.951], [10.292, 5.793, 7.324], [10.095, 4.868, 13.08], [12.861, 11.502, 8.443], [8.226, 12.642, 2.359], [11.989, 10.751, 11.008], [6.77, 10.221, 12.869], [2.908, 12.781, 4.784], [0.872, 11.025, 5.474], [1.285, 0.521, 7.993], [12.291, 9.93, 2.827], [1.388, 0.801, 5.144], [10.422, 0.176, 13.057], [2.584, 0.275, 13.348], [13.522, 12.151, 13.892], [6.687, 0.258, 11.854], [11.711, 13.048, 5.114], [9.211, 7.273, 10.783], [6.085, 2.737, 8.506], [8.31, 11.835, 6.966], [8.926, 9.959, 8.94], [9.224, 1.546, 5.976], [5.532, 8.721, 2.705], [4.092, 2.321, 6.526], [6.083, 3.978, 13.828], [1.837, 9.765, 1.568], [5.273, 10.853, 10.58], [12.274, 9.178, 7.136], [10.688, 13.785, 2.655], [12.476, 3.585, 12.281], [3.333, 6.215, 0.443], [9.144, 9.178, 4.994], [0.78, 3.317, 2.603], [4.101, 1.123, 11.053], [4.511, 0.581, 2.456], [1.443, 11.868, 10.637]]}}, "run_times": ["a learned potential's quench at 0.5 K/ps in LAMMPS, 4 melts to a run, 4 runs (400 atoms): 5,116 to 5,162 s each on 4 vCPUs (AMD EPYC).", "a learned potential's quench of 6 small cells in LAMMPS (81 atoms): 170 s on 4 vCPUs (AMD EPYC).", "r²SCAN-D3 relaxation, 6 runs (81 atoms): 327 to 973 s each on 16 vCPUs (AMD EPYC, Intel Xeon).", "r²SCAN-D3 single point, 6 runs (81 atoms): 10 to 16 s each on 16 vCPUs (AMD EPYC).", "HSE06 single point, 6 runs (81 atoms): 29 to 43 s each on 16 vCPUs (AMD EPYC)."]}